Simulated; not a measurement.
{"property": "segregation of a dopant, solute or vacancy to a planar fault", "host": "GaN", "host_structure": "wurtzite", "fault": "inversion domain boundary of the type IDB* on (1 0 -1 0)", "guest": "B on a site of Ga, neutral", "series": ["Guests on sites of Ga at the inversion domain boundary of the type IDB* on (1 0 -1 0) in wurtzite GaN"], "definition": "A segregation energy is that of the cell with the guest at a site, less that with it at the reference, 7.4 Å from the fault's middle. A negative one means that the fault binds the guest. The two elements change places across the boundary, and one side is shifted by c/2, so that as built no like atoms bond. The record is for this charge alone, which needn't be the stable one.", "method": "r²SCAN, with plane waves and PAW, in a fixed periodic cell of 288 sites, in which the faults lie 17 Å apart and the guest 9.6 Å from its images. The learned potential PET-MAD, which knows no charge, relaxed 24 starts, with the guest or its neighbours pushed off each site. r²SCAN relaxed every atom, from each ideal site, shaken and without symmetry. The plane waves faded out smoothly about a cutoff of 510 eV, with Gaussian smearing of 0.01 eV, and energies are taken to zero width. The k-mesh was 2×2×1, shifted off Γ. The DFT code's search for lower electronic states ran on each final structure, and included magnetic ones. HSE06 and PBEsol repeated the main sites as single points on r²SCAN's structures, at 480 and 480 eV. The structures were scaled by 1.000 for PBEsol, which brings the pure host to that functional's own volume. There is no spin–orbit coupling, and no vibration or temperature. Neighbours are listed out to 2.37 Å, or to 1.22 times the nearest one's distance if that is more.", "known_errors": "No segregation energy has been checked against a measurement. Wider or longer cells moved ten guests' energies by 0.003 eV (3%) on average, and at most by 0.019. A search with about three times the starts, and harder shakes, changed one of 32 cases drawn at random by over 0.01 eV: an interstitial H, by 0.08. None of those guests had a lone pair.", "segregation_energy_on_the_site_nearest_the_fault's_middle_eV": {"r2SCAN": -0.182, "HSE06": -0.196, "PBEsol": -0.162}, "agreement": "The methods agree on the sign. They span 0.034, or 19% of their mean size.", "sites": [{"height_ang": -0.98, "segregation_energy_eV": {"r2SCAN": -0.182, "HSE06": -0.196, "PBEsol": -0.162}, "r2SCAN": {"without_the_guest": {"neighbours_ang": "2 N at 1.928, 1 N at 1.948, 1 N at 1.982", "bader_charge_e": 1.67}, "neighbours_ang": "1 N at 1.647, 2 N at 1.660, 1 N at 1.678", "move_off_the_site_ang": 0.08, "bader_charge_e": 2.2, "gap_on_a_mesh_that_misses_the_band_edges_eV": 3.34}}, {"height_ang": -1.85, "segregation_energy_eV": {"r2SCAN": -0.17, "HSE06": -0.172, "PBEsol": -0.173}, "r2SCAN": {"without_the_guest": {"neighbours_ang": "2 N at 1.925, 1 N at 1.945, 1 N at 1.955", "bader_charge_e": 1.68}, "neighbours_ang": "2 N at 1.650, 1 N at 1.665, 1 N at 1.672", "move_off_the_site_ang": 0.01, "bader_charge_e": 2.2, "gap_on_a_mesh_that_misses_the_band_edges_eV": 3.34}}, {"height_ang": -3.71, "segregation_energy_eV": {"r2SCAN": -0.008}, "r2SCAN": {"without_the_guest": {"neighbours_ang": "2 N at 1.944, 2 N at 1.952", "bader_charge_e": 1.67}, "neighbours_ang": "1 N at 1.661, 3 N at 1.670", "move_off_the_site_ang": 0.0, "bader_charge_e": 2.19, "gap_on_a_mesh_that_misses_the_band_edges_eV": 3.35}}, {"height_ang": -4.61, "segregation_energy_eV": {"r2SCAN": -0.003}, "r2SCAN": {"without_the_guest": {"neighbours_ang": "3 N at 1.945, 1 N at 1.955", "bader_charge_e": 1.67}, "neighbours_ang": "1 N at 1.655, 2 N at 1.669, 1 N at 1.679", "move_off_the_site_ang": 0.01, "bader_charge_e": 2.19, "gap_on_a_mesh_that_misses_the_band_edges_eV": 3.34}}, {"height_ang": -6.46, "segregation_energy_eV": {"r2SCAN": 0.001}, "r2SCAN": {"without_the_guest": {"neighbours_ang": "3 N at 1.946, 1 N at 1.953", "bader_charge_e": 1.67}, "neighbours_ang": "1 N at 1.655, 3 N at 1.673", "move_off_the_site_ang": 0.01, "bader_charge_e": 2.19, "gap_on_a_mesh_that_misses_the_band_edges_eV": 3.35}}, {"height_ang": -7.37, "role": "the reference", "stands_at_eV": 0.0, "r2SCAN": {"without_the_guest": {"neighbours_ang": "3 N at 1.945, 1 N at 1.954", "bader_charge_e": 1.67}, "neighbours_ang": "1 N at 1.654, 3 N at 1.673", "move_off_the_site_ang": 0.01, "bader_charge_e": 2.19, "gap_on_a_mesh_that_misses_the_band_edges_eV": 3.35}}], "relaxation_volume_at_the_reference_from_the_cell's_pressure_r2SCAN_ang3": -13.2, "clean_fault_r2SCAN": {"energy_mJ_per_m2": 323, "expansion_along_the_normal_ang": 0.044, "volume_for_each_site_ang3": 11.41}, "perfect_crystal_r2SCAN": {"space_group": "P6_3mc (186)", "unstrained_cell_to_which_the_indices_refer": {"a_ang": 3.184, "b_ang": 3.184, "c_ang": 5.184, "alpha": 90.0, "beta": 90.0, "gamma": 120.0}, "bulk_modulus_at_fixed_shape_and_sites_GPa": 197, "unstrained_gap_eV": 2.37}, "structures_r2SCAN": {"about": "The atoms are those nearest the guest, in Å from it, with z along the fault's normal.", "cell_ang": [[9.551, 0.0, 0.0], [0.0, 10.369, 0.0], [0.0, 0.0, 33.174]], "at_a_height_of_-0.98_ang": ["B 0.000 0.000 0.000", "N 0.000 -1.646 -0.066", "N -1.359 0.602 -0.738", "N 1.359 0.602 -0.739", "N 0.000 0.212 1.665", "Ga 0.000 -1.758 1.882", "Ga -1.573 -2.477 -0.870", "Ga 1.573 -2.477 -0.870", "Ga -1.542 0.043 -2.653", "Ga 1.542 0.043 -2.653", "Ga -1.538 2.580 -0.814", "Ga 1.538 2.580 -0.814", "Ga 3.127 0.074 0.006", "Ga -3.127 0.074 0.007", "Ga -1.560 0.787 2.726", "Ga 1.560 0.787 2.726", "N 0.000 3.321 0.032"], "at_the_reference": ["B 0.000 0.000 0.000", "N 0.000 0.552 -1.559", "N 1.368 0.553 0.785", "N -1.368 0.553 0.785", "N 0.000 -1.676 0.006", "Ga 1.567 -0.005 -2.662", "Ga -1.567 -0.005 -2.662", "Ga 0.000 -2.521 -1.790", "Ga 1.562 -2.517 0.901", "Ga -1.562 -2.517 0.901", "Ga 0.000 2.541 -1.772", "Ga 1.542 -0.001 2.693", "Ga -1.542 -0.001 2.693", "Ga 1.547 2.540 0.892", "Ga -1.547 2.540 0.892", "Ga 3.131 -0.001 -0.006", "Ga -3.131 -0.001 -0.006", "N 0.000 3.274 0.008"]}, "run_times": ["r²SCAN relaxation of the perfect crystal, in the DFT code (4 atoms): 12 s on 8 vCPUs (AMD EPYC).", "a search of a boundary's structures on the learned potential PET-MAD (48 atoms): 48 s on 16 vCPUs (AMD EPYC).", "r²SCAN relaxation of a fault, with single points of it and of the perfect crystal, in the DFT code (48 atoms): 442 s on 16 vCPUs (AMD EPYC).", "a search of a guest's sites and forms on the learned potential PET-MAD (288 atoms): 185 s on 16 vCPUs (AMD EPYC).", "r²SCAN runs of the wide cell without a guest, in the DFT code, 2 runs (288 atoms): 22 to 311 s each on 16 vCPUs (AMD EPYC).", "r²SCAN relaxation and single point of a guest at one site, in the DFT code, 6 runs (288 atoms): 615 to 925 s each on 16 vCPUs (AMD EPYC, Intel Xeon).", "HSE06 single points on r²SCAN's structures, in the DFT code (288 atoms): 5,966 s on 32 vCPUs (AMD EPYC 9755).", "PBEsol search for the perfect crystal's volume, in the DFT code (4 atoms): 4 s on 8 vCPUs (AMD EPYC).", "PBEsol single points on r²SCAN's structures, in the DFT code, 3 runs (288 atoms): 346 to 533 s each on 16 vCPUs (Intel Xeon 6975P-C, Intel Xeon Platinum 8488C)."]}